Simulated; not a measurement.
{"material": "P6₃/mcm Ti₅Si₃(10-10) on P6₃mc MgTe(11-20)", "family": "metals on semiconductors and insulators", "design": {"substrate": "MgTe", "film": "Ti5Si3", "fit": 1}, "method": "One abrupt interface between two stoichiometric slabs in vacuum, at 0 K, with the film strained to the substrate. Indices are on the axes of each space group's standard setting. Each crystal was relaxed beforehand in r²SCAN+rVV10 in VASP. The learned potential PET-MAD ranked its faces and endings, and with D3 chose the arrangement, and but for magnetic metals and some other magnets set the film's thinning and inner displacements and each slab's far face, which DFT holds as they are. r²SCAN+rVV10 in our DFT code (PAW, 480 eV, dipole correction) relaxed up to 6 Å on each side of the interface, and the same atoms of each slab alone, for up to three pairs of endings. The values are those of the pair with the highest work of separation less the cost of its two cuts, which is the potential's less what the bare slabs gain in DFT. Band edges are those of the unstrained bulk crystals in HSE06, plus any spin–orbit shift from r²SCAN in VASP, lined up by the atoms' potentials in each slab's middle, and followed to the interface along any field there.", "check_against_measurements": {"summary": "The barriers were compared with published measurements on 249 pairs, whatever face was measured and with a pair's two barriers related by its measured gap, and were 0.45 eV off for electrons and 0.53 for holes (root mean square), with the largest misses on wide gaps. Their differences between two substrates under one metal beat predicting none, though for electrons only narrowly without the gaps of over 5 eV, but those between two metals on one substrate didn't: they were 0.44 eV off against 0.38, though 70% of those measured at 0.2 eV or more had the right sign. The works were compared with those of 62 pairs, mostly from liquid drops on ceramics or glass and then raised by 28% (the median by which the solid metals' calculated surface energies exceed their liquids' measured surface tensions), and were 0.76 J/m² too high on average, most of all on nitrides, SiC and diamond, and their differences were worse than predicting none (1.04 against 0.54 J/m²). The dipole is unchecked. Where two metals' barriers were calculated to differ by 0.65 eV or more, the measured difference was typically a third of that, so a ranking of metals is the calculation's, and may not hold in real contacts. The 25 electron barriers that were calculated at 0.6 eV or less, with 1.5 eV or more for holes, were 0.5 eV too low on average. About a fifth of the library was added after this comparison: most of its magnets, ordered alloys and semimetals, every crystal of over 24 atoms, and those with Pr, Nd or a noble gas. Eleven electron barriers with those metals, seven of them Cr's, were then 0.77 eV off, or 0.43 without Cr on BN, which was 2.2 eV too low. Three more were stopped unfinished.", "properties": {"electron barrier": {"bar": "missed, with an error in a change of substrate of 0.63 eV, against a bar of 0.40 and 1.31 for predicting no change", "least_change_taken_as_resolved": "0.65 eV"}, "hole barrier": {"bar": "missed, with an error in a change of substrate of 0.80 eV, against a bar of 0.40 and 1.71 for predicting no change", "least_change_taken_as_resolved": "0.8 eV"}}, "failed": {"a barrier's change between two metals on one substrate": "an error of 0.44 eV, against a bar of 0.40 and 0.38 for predicting no change", "work of separation": "an error in a change of 1.04 J/m², against a bar of 0.45 and 0.54 for predicting no change"}}, "known_limit": "Against measurements of liquid metals on crystals with a gap, this method's works of separation did worse than predicting no change. They are those of ideal, clean faces, and can be many times the measured ones, above all on diamond, SiC and nitrides.", "warnings": ["Nothing tests how far the two crystals would react in time, or whether this interface could be grown. Other faces, endings or oxygen contents can give very different values."], "caution": "Some of these results are doubtful; see the notes after them.", "substrate": {"formula": "MgTe", "space_group": "P6_3mc", "lattice_lengths_A": [4.554, 4.554, 7.436], "face": "(11-20)", "cells_in_the_ending": 1, "outer_planes_before_relaxing": "Mg₂Te₂, Mg₂Te₂ at 2.3 Å", "on_the_relaxed_bare_face": "each element's outermost atom lies at a depth of 0.0 Å for Te and 0.7 Å for Mg", "hse06_gap_eV": 3.11, "r2scan_rvv10_gap_without_spin_orbit_coupling_eV": 3.15, "spin_orbit_coupling_included": true, "bare_ionisation_energy_eV": 6.21, "bare_electron_affinity_eV": 3.1}, "film": {"formula": "Ti5Si3", "space_group": "P6_3/mcm", "lattice_lengths_A": [7.44, 7.44, 5.104], "face": "(10-10)", "cells_in_the_ending": 1, "outer_planes_before_relaxing": "Ti₂, Ti₂ at 0.5 Å, Si₂ at 0.9 Å, Si₂ at 2.3 Å", "on_the_relaxed_bare_face": "each element's outermost atom lies at a depth of 0.0 Å for Ti and 0.3 Å for Si", "note": "The lattice lengths are the unstrained crystal's, and the bare levels the strained film's.", "bare_work_function_eV": 3.74}, "fit": "3 cells of Ti₅Si₃(10-10) on 2 of MgTe(11-20), with [1-210] along [0001], in 117.3 Å² and 160 atoms; the film is strained by +3.0% and −0.1% in the plane and −0.5% along its normal", "values": {"electron_barrier_eV": 1.23, "hole_barrier_eV": 1.89, "work_of_separation_J_per_m2": 1.43, "shortest_distance_across_A": 2.61, "interface_dipole_eV": -0.59}, "standard_errors": {}, "definitions": {"electron_barrier_eV": "The substrate's conduction edge less the Fermi level.", "hole_barrier_eV": "The Fermi level less the substrate's valence edge.", "work_of_separation_J_per_m2": "The energy to part the interface into two relaxed slabs, with the film still strained.", "shortest_distance_across_A": "The shortest distance between an atom of the substrate and one of the film.", "interface_dipole_eV": "How far joining raises the film's levels against the substrate's, from where a common vacuum level puts them."}, "search": ["the learned potential PET-MAD, with D3's dispersion, relaxed 30 placings of 3 pairs of endings, and has a work of separation of 1.40 J/m² for this one", "MgTe ends, before relaxing and in one cell of its face, in Mg₂Te₂, Mg₂Te₂ at 2.3 Å", "Ti₅Si₃ ends, before relaxing and in one cell of its face, in Ti₂, Ti₂ at 0.5 Å, Si₂ at 0.9 Å, Si₂ at 2.3 Å"], "other_endings": ["in the same DFT with Ti₅Si₃ ending in Ti₂Si₂, Ti₂ at 1.6 Å, Ti₂ at 2.1 Å, Si₂ at 2.5 Å, which ranks 0.51 J/m² behind: electron barrier 1.34 eV, hole barrier 1.77 eV, dipole −0.44 eV and work of separation 0.94 J/m², with a bare work function of 4.00 eV for Ti₅Si₃ and Si–Mg nearest across (its joined cell's furthest atom, of Mg, moved 1.89 Å; less sure, for a rearranged joined cell)", "in the same DFT with Ti₅Si₃ ending in Si₂, Ti₂ at 0.4 Å, Ti₂ at 0.9 Å, Ti₂Si₂ at 2.5 Å, which ranks 0.57 J/m² behind: electron barrier 1.15 eV, hole barrier 1.96 eV, dipole +0.41 eV and work of separation 0.92 J/m², with a bare work function of 4.66 eV for Ti₅Si₃ and Si–Mg nearest across (its joined cell's furthest atom, of Te, moved 0.87 Å)"], "bonding": "shortest distance across 2.61 Å (Si–Mg, the film's atom first); contacts within 1.17 times their covalent radii and 0.7 Å of both atoms' shortest: Si–Mg 2.6 per nm² at 2.61–2.88 Å, Ti–Te 8.5 per nm² at 2.74–3.11 Å, Ti–Mg 10.2 per nm² at 2.80–3.51 Å", "structure": {"cell_A": [[7.436, 0.0, 0.0], [0.0, 15.777, 0.0], [0.0, 0.0, 43.2]], "symbols": "Mg Mg Te Te Mg Mg Te Te Mg Mg Te Te Mg Mg Te Te Mg Mg Te Te Mg Mg Te Te Mg Mg Te Te Mg Mg Te Te Mg Mg Te Te Mg Mg Te Te Mg Mg Te Te Mg Mg Te Te Mg Mg Te Te Mg Mg Te Te Mg Mg Te Te Mg Mg Te Te Ti Ti Si Si Ti Ti Ti Ti Si Si Si Si Ti Ti Ti Ti Ti Ti Si Si Ti Ti Ti Ti Si Si Si Si Ti Ti Ti Ti Ti Ti Si Si Ti Ti Ti Ti Si Si Si Si Ti Ti Ti Ti Ti Ti Si Si Ti Ti Ti Ti Si Si Si Si Ti Ti Ti Ti Ti Ti Si Si Ti Ti Ti Ti Si Si Si Si Ti Ti Ti Ti Ti Ti Si Si Ti Ti Ti Ti Si Si Si Si Ti Ti Ti Ti", "substrate_atoms": 64, "positions_from_the_learned_potential_A": [[7.11, 0.87, 7.72], [3.4, 7.03, 7.72], [4.57, 1.47, 7.0], [0.86, 6.43, 7.0], [0.06, 5.28, 9.39], [3.77, 2.61, 9.39], [4.67, 5.27, 9.46], [0.95, 2.62, 9.46], [0.02, 1.31, 11.73], [3.74, 6.57, 11.73], [4.66, 1.31, 11.73], [0.95, 6.57, 11.73], [0.02, 5.26, 14.01], [3.74, 2.63, 14.01], [4.66, 5.26, 14.01], [0.95, 2.63, 14.01], [0.02, 1.31, 16.29], [3.74, 6.57, 16.29], [4.66, 1.31, 16.29], [0.95, 6.57, 16.29], [7.43, 5.13, 18.47], [3.77, 2.47, 18.64], [4.64, 5.12, 18.51], [0.99, 2.53, 18.59], [0.19, 1.31, 20.97], [3.6, 6.71, 20.47], [4.84, 1.28, 20.97], [0.84, 6.54, 20.71], [7.35, 6.56, 23.37], [4.38, 2.99, 23.2], [4.41, 6.33, 23.17], [1.53, 2.92, 22.84], [7.11, 8.76, 7.72], [3.4, 14.91, 7.72], [4.57, 9.36, 7.0], [0.86, 14.32, 7.0], [0.06, 13.17, 9.39], [3.77, 10.5, 9.39], [4.67, 13.16, 9.46], [0.95, 10.51, 9.46], [0.02, 9.2, 11.73], [3.74, 14.46, 11.73], [4.66, 9.2, 11.73], [0.95, 14.46, 11.73], [0.02, 13.15, 14.01], [3.74, 10.52, 14.01], [4.66, 13.15, 14.01], [0.95, 10.52, 14.01], [0.02, 9.2, 16.29], [3.74, 14.46, 16.29], [4.66, 9.2, 16.29], [0.95, 14.46, 16.29], [0.04, 13.34, 18.69], [3.73, 10.72, 18.43], [4.67, 13.32, 18.7], [0.96, 10.71, 18.41], [7.41, 9.14, 20.41], [3.76, 14.44, 21.12], [4.67, 9.23, 20.54], [0.95, 14.4, 21.21], [7.29, 12.65, 23.23], [3.83, 9.37, 23.21], [4.5, 12.35, 23.09], [1.18, 10.29, 22.66], [3.54, 9.32, 36.12], [6.95, 6.7, 36.12], [6.1, 9.32, 36.2], [4.39, 6.69, 36.2], [0.59, 9.32, 34.61], [2.47, 6.69, 34.61], [5.24, 5.37, 34.07], [5.24, 8.0, 34.07], [0.08, 6.69, 33.7], [2.98, 9.32, 33.7], [6.71, 9.32, 32.32], [3.78, 6.69, 32.32], [1.53, 5.37, 31.94], [1.53, 8.01, 31.94], [6.17, 6.69, 31.42], [4.32, 9.31, 31.42], [7.11, 9.33, 29.81], [3.38, 6.7, 29.82], [2.33, 9.33, 29.81], [0.73, 6.71, 29.83], [4.3, 9.33, 28.2], [6.16, 6.71, 28.28], [1.54, 5.38, 27.72], [1.53, 8.0, 27.66], [3.82, 6.66, 27.32], [6.67, 9.32, 27.31], [3.0, 9.3, 25.86], [0.04, 6.63, 25.95], [5.28, 5.26, 25.56], [5.26, 7.98, 25.53], [2.47, 6.67, 25.17], [0.53, 9.23, 25.11], [3.54, 14.58, 36.12], [6.95, 11.95, 36.12], [6.1, 14.58, 36.2], [4.39, 11.95, 36.2], [0.59, 14.58, 34.61], [2.47, 11.95, 34.61], [5.24, 10.63, 34.07], [5.24, 13.26, 34.07], [0.08, 11.95, 33.7], [2.98, 14.58, 33.7], [6.71, 14.58, 32.32], [3.78, 11.95, 32.32], [1.53, 10.63, 31.94], [1.53, 13.26, 31.94], [6.17, 11.95, 31.42], [4.32, 14.57, 31.42], [7.11, 14.57, 29.84], [3.38, 11.94, 29.8], [2.33, 14.56, 29.83], [0.73, 11.94, 29.8], [4.31, 14.55, 28.26], [6.17, 11.96, 28.21], [1.53, 10.63, 27.63], [1.52, 13.27, 27.66], [3.79, 11.98, 27.28], [6.68, 14.63, 27.37], [3.01, 14.62, 25.89], [0.06, 11.96, 25.88], [5.23, 10.66, 25.56], [5.3, 13.36, 25.58], [2.48, 11.94, 25.04], [0.58, 14.65, 25.23], [3.54, 4.06, 36.12], [6.95, 1.44, 36.12], [6.1, 4.06, 36.2], [4.39, 1.43, 36.2], [0.59, 4.06, 34.61], [2.47, 1.43, 34.61], [5.24, 0.11, 34.07], [5.24, 2.74, 34.07], [0.08, 1.43, 33.7], [2.98, 4.06, 33.7], [6.71, 4.06, 32.32], [3.78, 1.43, 32.32], [1.53, 0.12, 31.94], [1.53, 2.75, 31.94], [6.17, 1.44, 31.42], [4.32, 4.06, 31.42], [7.14, 4.07, 29.86], [3.36, 1.41, 29.85], [2.33, 4.05, 29.83], [0.73, 1.44, 29.83], [4.34, 4.05, 28.3], [6.16, 1.44, 28.3], [1.52, 0.1, 27.71], [1.54, 2.75, 27.69], [3.77, 1.34, 27.4], [6.72, 4.12, 27.4], [2.99, 4.08, 25.96], [0.08, 1.42, 25.94], [5.25, 0.19, 25.55], [5.25, 2.7, 25.88], [2.51, 1.48, 25.16], [0.54, 4.02, 25.17]], "relaxed_positions_A": [[7.11, 0.87, 7.72], [3.4, 7.03, 7.72], [4.57, 1.47, 7.0], [0.86, 6.43, 7.0], [0.06, 5.28, 9.39], [3.77, 2.61, 9.39], [4.67, 5.27, 9.46], [0.95, 2.62, 9.46], [0.02, 1.31, 11.73], [3.74, 6.57, 11.73], [4.66, 1.31, 11.73], [0.95, 6.57, 11.73], [0.02, 5.26, 14.01], [3.74, 2.63, 14.01], [4.66, 5.26, 14.01], [0.95, 2.63, 14.01], [0.02, 1.31, 16.29], [3.74, 6.57, 16.29], [4.66, 1.31, 16.29], [0.95, 6.57, 16.29], [7.43, 5.13, 18.49], [3.77, 2.47, 18.66], [4.64, 5.12, 18.52], [0.98, 2.53, 18.6], [0.2, 1.29, 21.0], [3.61, 6.73, 20.49], [4.85, 1.23, 20.94], [0.85, 6.54, 20.7], [7.32, 6.67, 23.33], [4.46, 2.91, 23.21], [4.39, 6.38, 23.21], [1.57, 2.87, 22.88], [7.11, 8.76, 7.72], [3.4, 14.91, 7.72], [4.57, 9.36, 7.0], [0.86, 14.32, 7.0], [0.06, 13.17, 9.39], [3.77, 10.5, 9.39], [4.67, 13.16, 9.46], [0.95, 10.51, 9.46], [0.02, 9.2, 11.73], [3.74, 14.46, 11.73], [4.66, 9.2, 11.73], [0.95, 14.46, 11.73], [0.02, 13.15, 14.01], [3.74, 10.52, 14.01], [4.66, 13.15, 14.01], [0.95, 10.52, 14.01], [0.02, 9.2, 16.29], [3.74, 14.46, 16.29], [4.66, 9.2, 16.29], [0.95, 14.46, 16.29], [0.05, 13.32, 18.68], [3.74, 10.72, 18.43], [4.68, 13.31, 18.67], [0.97, 10.7, 18.41], [7.47, 9.16, 20.47], [3.77, 14.39, 21.09], [4.71, 9.23, 20.5], [0.97, 14.39, 21.13], [7.28, 12.71, 23.21], [3.98, 9.39, 23.2], [4.49, 12.34, 23.12], [1.24, 10.31, 22.72], [3.51, 9.32, 36.18], [6.93, 6.7, 36.18], [6.08, 9.32, 36.26], [4.37, 6.69, 36.26], [0.57, 9.32, 34.67], [2.44, 6.69, 34.67], [5.22, 5.38, 34.13], [5.22, 8.01, 34.13], [0.05, 6.69, 33.76], [2.95, 9.32, 33.76], [6.69, 9.32, 32.38], [3.76, 6.69, 32.38], [1.51, 5.38, 32.0], [1.5, 8.01, 32.0], [6.15, 6.7, 31.48], [4.3, 9.32, 31.48], [7.09, 9.33, 29.86], [3.34, 6.7, 29.86], [2.31, 9.32, 29.85], [0.7, 6.72, 29.87], [4.28, 9.34, 28.25], [6.16, 6.72, 28.3], [1.5, 5.4, 27.75], [1.49, 8.0, 27.68], [3.8, 6.67, 27.36], [6.66, 9.35, 27.36], [2.99, 9.31, 25.9], [0.01, 6.64, 25.94], [5.27, 5.27, 25.58], [5.25, 8.0, 25.57], [2.46, 6.68, 25.2], [0.5, 9.24, 25.14], [3.51, 14.58, 36.18], [6.93, 11.96, 36.18], [6.08, 14.58, 36.26], [4.37, 11.95, 36.26], [0.57, 14.58, 34.67], [2.44, 11.95, 34.67], [5.22, 10.63, 34.13], [5.22, 13.26, 34.13], [0.05, 11.95, 33.76], [2.95, 14.58, 33.76], [6.69, 14.58, 32.38], [3.76, 11.95, 32.38], [1.51, 10.64, 32.0], [1.5, 13.27, 32.0], [6.15, 11.96, 31.48], [4.3, 14.58, 31.48], [7.1, 14.58, 29.88], [3.34, 11.94, 29.85], [2.31, 14.55, 29.87], [0.69, 11.94, 29.86], [4.29, 14.57, 28.3], [6.15, 11.96, 28.27], [1.52, 10.64, 27.67], [1.49, 13.26, 27.69], [3.78, 12.01, 27.33], [6.65, 14.63, 27.42], [3.0, 14.6, 25.95], [0.03, 11.94, 25.91], [5.21, 10.68, 25.6], [5.29, 13.36, 25.58], [2.46, 11.94, 25.08], [0.55, 14.63, 25.29], [3.51, 4.06, 36.18], [6.93, 1.44, 36.18], [6.08, 4.06, 36.26], [4.37, 1.43, 36.26], [0.57, 4.06, 34.67], [2.44, 1.43, 34.67], [5.22, 0.12, 34.13], [5.22, 2.75, 34.13], [0.05, 1.43, 33.76], [2.95, 4.06, 33.76], [6.69, 4.07, 32.38], [3.76, 1.43, 32.38], [1.51, 0.12, 32.0], [1.5, 2.75, 32.0], [6.15, 1.44, 31.48], [4.3, 4.06, 31.48], [7.12, 4.09, 29.9], [3.32, 1.41, 29.9], [2.32, 4.05, 29.87], [0.69, 1.45, 29.88], [4.32, 4.06, 28.33], [6.14, 1.44, 28.33], [1.5, 0.1, 27.74], [1.5, 2.75, 27.71], [3.76, 1.36, 27.44], [6.69, 4.12, 27.44], [2.99, 4.1, 25.99], [0.06, 1.41, 25.94], [5.24, 0.18, 25.57], [5.24, 2.7, 25.9], [2.51, 1.49, 25.2], [0.53, 4.05, 25.19]], "largest_force_eV_per_A": 0.02}, "notes_on_the_results": {"warnings": ["The joined cell has rearranged, moving an atom of Mg in MgTe by 1.4 Å, and another search could end elsewhere."]}, "run_times": ["structure search with the learned potential PET-MAD and D3 (160 atoms): 242 s on 16 vCPUs (Intel Xeon).", "r²SCAN+rVV10 potentials and edges of a bulk crystal in our DFT code (4 atoms): 13 s on 16 vCPUs (AMD EPYC).", "HSE06 band edges of a bulk crystal in our DFT code (4 atoms): 11 s on 16 vCPUs (AMD EPYC).", "r²SCAN+rVV10 relaxation of a slab in our DFT code, 7 runs (64 to 160 atoms): 29 to 621 s each on 16 vCPUs (AMD EPYC, Intel Xeon).", "r²SCAN+rVV10 single point of a slab in our DFT code, 7 runs (64 to 160 atoms): 39 to 366 s each on 16 vCPUs (AMD EPYC, Intel Xeon)."]}